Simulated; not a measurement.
{"series": "Selective deposition: each precursor on a layer of phenol on amorphous SiO₂ with 4.1 OH per nm²", "what_changes": "the precursor", "about": "These values are gathered from the members' own records, and the series may have further members that aren't given here. A pair of members is compared in the methods that have both. The methods disagree on it if two put it in opposite orders, each by more than any stated margin, and it's otherwise too close to tell if one is within that margin. Signs are counted likewise. A percentage is null where the mean size is within the margin. Agreement between methods doesn't show that they're right.", "quantities": [{"quantity": "the whole precursor's adsorption energy on the full layer, in eV", "methods_and_checks": ["Plane-wave PAW DFT on slabs in the DFT code. Learned potentials proposed the structures, r²SCAN+rVV10 converged them, and any other method is a single point on those. Energies have no zero-point terms. Each member has the fastest of its searched reactions, by transition-state theory at 250 °C and 10 Pa, so the sort can change along the series. A product can fall back until its by-product leaves, or until a further step uses it up, which is assumed to take a second. An H atom that splits off an arriving molecule on a metal is assumed not to return. The layer is one packing in a small periodic cell, on an ideal slab, and a missing molecule repeats in every cell. A real layer has a range of gaps, and boundaries and dirt, and can spread aside to make room. A co-reactant can also change it, as by hydrolysing a silane's remaining ligands. So these numbers don't say whether a real film grows. No barrier in a layer has been checked against a measurement. Forty cases on layers were searched again, from another seed and with twice the effort. In r²SCAN+rVV10, 76 bound states moved by 0.06 eV on average (5% of the binding), and three were lower by 0.2 to 0.9 eV. 126 reactions' tops moved by 0.15 eV (13% of their mean distance from the gas's level): 12 were lower by 0.2 to 1.3 eV, and 14 higher by 0.2 to 1.0. So the fastest rate at 250 °C moved over a hundredfold on 17 of 75 faces. Both searches share their potentials and their rules for sites, and can miss the same path. These are calculated steps on ideal slabs, and no forecast of whether or where a film grows, even where the methods agree. A rule that we built on such steps called 22 of 50 published cases of selective deposition rightly (44%), where always saying “no selectivity” gets 25."], "members": [{"member": "HfCl₄ [hafnium tetrachloride]", "r²SCAN+rVV10": -0.55, "rev-vdW-DF2": -0.46, "optB88-vdW": -0.71, "HSE06-D3(BJ)": -0.68, "ωB97M-V": -0.64}, {"member": "MoCl₅ [molybdenum pentachloride]", "r²SCAN+rVV10": -0.69, "rev-vdW-DF2": -0.61, "optB88-vdW": -0.88, "HSE06-D3(BJ)": -0.78}, {"member": "MoO₂Cl₂ [dichlorodioxomolybdenum]", "r²SCAN+rVV10": -0.49, "rev-vdW-DF2": -0.39, "optB88-vdW": -0.61, "HSE06-D3(BJ)": -0.62}, {"member": "Ru(EtCp)₂ [bis(ethylcyclopentadienyl)ruthenium]", "r²SCAN+rVV10": -0.91, "rev-vdW-DF2": -0.8, "optB88-vdW": -1.16, "HSE06-D3(BJ)": -0.94, "ωB97M-V": -1.08}]}, {"quantity": "the energy of the fastest reaction's top on the full layer, from the reactants, in eV", "methods_and_checks": ["Plane-wave PAW DFT on slabs in the DFT code. Learned potentials proposed the structures, r²SCAN+rVV10 converged them, and any other method is a single point on those. Energies have no zero-point terms. Each member has the fastest of its searched reactions, by transition-state theory at 250 °C and 10 Pa, so the sort can change along the series. A product can fall back until its by-product leaves, or until a further step uses it up, which is assumed to take a second. An H atom that splits off an arriving molecule on a metal is assumed not to return. The layer is one packing in a small periodic cell, on an ideal slab, and a missing molecule repeats in every cell. A real layer has a range of gaps, and boundaries and dirt, and can spread aside to make room. A co-reactant can also change it, as by hydrolysing a silane's remaining ligands. So these numbers don't say whether a real film grows. No barrier in a layer has been checked against a measurement. Forty cases on layers were searched again, from another seed and with twice the effort. In r²SCAN+rVV10, 76 bound states moved by 0.06 eV on average (5% of the binding), and three were lower by 0.2 to 0.9 eV. 126 reactions' tops moved by 0.15 eV (13% of their mean distance from the gas's level): 12 were lower by 0.2 to 1.3 eV, and 14 higher by 0.2 to 1.0. So the fastest rate at 250 °C moved over a hundredfold on 17 of 75 faces. Both searches share their potentials and their rules for sites, and can miss the same path. These are calculated steps on ideal slabs, and no forecast of whether or where a film grows, even where the methods agree. A rule that we built on such steps called 22 of 50 published cases of selective deposition rightly (44%), where always saying “no selectivity” gets 25."], "members": [{"member": "HfCl₄ [hafnium tetrachloride]", "note": "[C₆H₅O]* + HfCl₄ → Cl* + [C₆H₅O]HfCl₃, where the inhibitor's group is in square brackets.", "r²SCAN+rVV10": 1.78, "rev-vdW-DF2": 2.02, "optB88-vdW": 1.76, "HSE06-D3(BJ)": 1.84, "ωB97M-V": 1.52}, {"member": "MoCl₅ [molybdenum pentachloride]", "note": "[C₆H₅O]* + MoCl₅ → Cl* + [C₆H₅O]MoCl₄, where the inhibitor's group is in square brackets.", "r²SCAN+rVV10": 1.97, "rev-vdW-DF2": 2.13, "optB88-vdW": 1.88, "HSE06-D3(BJ)": 2.08}, {"member": "MoO₂Cl₂ [dichlorodioxomolybdenum]", "note": "[C₆H₅O]* + MoO₂Cl₂ → Cl* + [C₆H₅O]MoO₂Cl, where the inhibitor's group is in square brackets.", "r²SCAN+rVV10": 1.54, "rev-vdW-DF2": 1.74, "optB88-vdW": 1.53, "HSE06-D3(BJ)": 1.6}, {"member": "Ru(EtCp)₂ [bis(ethylcyclopentadienyl)ruthenium]", "note": "[C₆H₅O]* + Ru(EtCp)₂ → EtCp* + [C₆H₅O]Ru(EtCp), where the inhibitor's group is in square brackets. Its top is a constrained structure, and no saddle.", "r²SCAN+rVV10": 4.75, "rev-vdW-DF2": 4.93, "optB88-vdW": 4.49, "HSE06-D3(BJ)": 5.1, "ωB97M-V": 4.63}]}, {"quantity": "the whole precursor's adsorption energy on the layer with one molecule missing, in eV", "methods_and_checks": ["Plane-wave PAW DFT on slabs in the DFT code. Learned potentials proposed the structures, r²SCAN+rVV10 converged them, and any other method is a single point on those. Energies have no zero-point terms. Each member has the fastest of its searched reactions, by transition-state theory at 250 °C and 10 Pa, so the sort can change along the series. A product can fall back until its by-product leaves, or until a further step uses it up, which is assumed to take a second. An H atom that splits off an arriving molecule on a metal is assumed not to return. The layer is one packing in a small periodic cell, on an ideal slab, and a missing molecule repeats in every cell. A real layer has a range of gaps, and boundaries and dirt, and can spread aside to make room. A co-reactant can also change it, as by hydrolysing a silane's remaining ligands. So these numbers don't say whether a real film grows. No barrier in a layer has been checked against a measurement. Forty cases on layers were searched again, from another seed and with twice the effort. In r²SCAN+rVV10, 76 bound states moved by 0.06 eV on average (5% of the binding), and three were lower by 0.2 to 0.9 eV. 126 reactions' tops moved by 0.15 eV (13% of their mean distance from the gas's level): 12 were lower by 0.2 to 1.3 eV, and 14 higher by 0.2 to 1.0. So the fastest rate at 250 °C moved over a hundredfold on 17 of 75 faces. Both searches share their potentials and their rules for sites, and can miss the same path. These are calculated steps on ideal slabs, and no forecast of whether or where a film grows, even where the methods agree. A rule that we built on such steps called 22 of 50 published cases of selective deposition rightly (44%), where always saying “no selectivity” gets 25."], "members": [{"member": "HfCl₄ [hafnium tetrachloride]", "r²SCAN+rVV10": -0.63, "rev-vdW-DF2": -0.53, "optB88-vdW": -0.75, "HSE06-D3(BJ)": -0.72, "ωB97M-V": -0.7}, {"member": "MoCl₅ [molybdenum pentachloride]", "r²SCAN+rVV10": -0.73, "rev-vdW-DF2": -0.61, "optB88-vdW": -0.88, "HSE06-D3(BJ)": -0.81}, {"member": "MoO₂Cl₂ [dichlorodioxomolybdenum]", "r²SCAN+rVV10": -0.58, "rev-vdW-DF2": -0.43, "optB88-vdW": -0.66, "HSE06-D3(BJ)": -0.66, "ωB97M-V": -0.6}, {"member": "Ru(EtCp)₂ [bis(ethylcyclopentadienyl)ruthenium]", "r²SCAN+rVV10": -0.91, "rev-vdW-DF2": -0.77, "optB88-vdW": -1.13, "HSE06-D3(BJ)": -0.94, "ωB97M-V": -1.08}]}, {"quantity": "the energy of the fastest reaction's top on the layer with one molecule missing, from the reactants, in eV", "methods_and_checks": ["Plane-wave PAW DFT on slabs in the DFT code. Learned potentials proposed the structures, r²SCAN+rVV10 converged them, and any other method is a single point on those. Energies have no zero-point terms. Each member has the fastest of its searched reactions, by transition-state theory at 250 °C and 10 Pa, so the sort can change along the series. A product can fall back until its by-product leaves, or until a further step uses it up, which is assumed to take a second. An H atom that splits off an arriving molecule on a metal is assumed not to return. The layer is one packing in a small periodic cell, on an ideal slab, and a missing molecule repeats in every cell. A real layer has a range of gaps, and boundaries and dirt, and can spread aside to make room. A co-reactant can also change it, as by hydrolysing a silane's remaining ligands. So these numbers don't say whether a real film grows. No barrier in a layer has been checked against a measurement. Forty cases on layers were searched again, from another seed and with twice the effort. In r²SCAN+rVV10, 76 bound states moved by 0.06 eV on average (5% of the binding), and three were lower by 0.2 to 0.9 eV. 126 reactions' tops moved by 0.15 eV (13% of their mean distance from the gas's level): 12 were lower by 0.2 to 1.3 eV, and 14 higher by 0.2 to 1.0. So the fastest rate at 250 °C moved over a hundredfold on 17 of 75 faces. Both searches share their potentials and their rules for sites, and can miss the same path. These are calculated steps on ideal slabs, and no forecast of whether or where a film grows, even where the methods agree. A rule that we built on such steps called 22 of 50 published cases of selective deposition rightly (44%), where always saying “no selectivity” gets 25."], "members": [{"member": "HfCl₄ [hafnium tetrachloride]", "note": "O–H* + HfCl₄ → O–HfCl₃* + HCl.", "r²SCAN+rVV10": 0.66, "rev-vdW-DF2": 0.9, "optB88-vdW": 0.63, "HSE06-D3(BJ)": 0.77, "ωB97M-V": 0.47}, {"member": "MoCl₅ [molybdenum pentachloride]", "note": "[C₆H₅O]* + MoCl₅ → Cl* + [C₆H₅O]MoCl₄, where the inhibitor's group is in square brackets.", "r²SCAN+rVV10": 0.73, "rev-vdW-DF2": 0.93, "optB88-vdW": 0.63, "HSE06-D3(BJ)": 0.86}, {"member": "MoO₂Cl₂ [dichlorodioxomolybdenum]", "note": "O–H* + MoO₂Cl₂ → O–MoO₂Cl* + HCl.", "r²SCAN+rVV10": 0.94, "rev-vdW-DF2": 1.11, "optB88-vdW": 0.87, "HSE06-D3(BJ)": 0.99, "ωB97M-V": 0.91}, {"member": "Ru(EtCp)₂ [bis(ethylcyclopentadienyl)ruthenium]", "note": "[C₆H₅O]* + Ru(EtCp)₂ → EtCp* + [C₆H₅O]Ru(EtCp), where the inhibitor's group is in square brackets. Its top is a constrained structure, and no saddle.", "r²SCAN+rVV10": 3.69, "rev-vdW-DF2": 3.8, "optB88-vdW": 3.36, "HSE06-D3(BJ)": 4.03, "ωB97M-V": 3.62}]}]}